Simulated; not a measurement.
{"formula": "YPd4In8", "space_group": "I4/mmm", "property": "orbital make-up of the electronic states", "method": {"name": "r²SCAN, with Löwdin's projections of the states", "program": "our DFT code", "known_error": "In our tests on 61 crystals, our DFT code and VASP agreed within 0.05 eV on a centre and 1 point on a share nine times in ten, but another choice of orbitals often changes a share by 10 to 60% of itself, and typically moves a centre by 0.1 eV, or by 0.3 for an early metal's d and 0.7 for a metal's p."}, "notes": ["Our DFT code projects the states on free atoms' orbitals, made orthogonal by Löwdin's method, and our own script averages over energy, so counts and shares are approximate.", "A shell's centre is the mean energy of the middle 80% of its filled states, over all its element's atoms, and its marks are the means around their 10% and 90% points. Its count includes its share of the bonds, so a formally empty shell has one too.", "Energies are from the Fermi level, and states are counted down to −12 eV, or −17 for Y 4d, In 5s and In 5p. A shell may have gaps between its marks, so its centre is a mean and needn't be a level. Weight in a distant band can pull a mark far out, and the centre too.", "Densities of states are of both spins, and are converged to about 5%, except beside narrow peaks and in dips. Those at the Fermi level are averaged over about 0.1 eV, so beside a steep edge they take in its tail.", "The rest of the states lies in shells that aren't named, such as most elements' outer s, or in no orbital, as between the atoms. Most metals' empty p shells aren't projected on, so their neighbours' counts and shares take in part of that weight.", "The d shell of Y is wide enough to take in part of the neighbours' states, so its weight in the filled states and at the Fermi level can be too high.", "These states are calculated without spin–orbit coupling, which would split In 5p."], "values": {"filled_shells": {"Y 4d": {"electrons_per_atom": 2.1, "centre_eV": -2.09, "lower_mark_eV": -6.3, "upper_mark_eV": -0.3}, "Pd 4d": {"electrons_per_atom": 9.3, "centre_eV": -3.35, "lower_mark_eV": -4.9, "upper_mark_eV": -1.9}, "In 5s": {"electrons_per_atom": 1.0, "centre_eV": -6.21, "lower_mark_eV": -9.3, "upper_mark_eV": -1.8}, "In 5p": {"electrons_per_atom": 2.1, "centre_eV": -3.7, "lower_mark_eV": -7.9, "upper_mark_eV": -0.8}}, "states_at_the_fermi_level_per_eV_per_atom": 0.31, "mean_states_per_eV_per_atom_in_ranges_from_the_fermi_level": {"−1.5 to 0 eV": 0.42, "−0.3 to 0 eV": 0.32, "0 to 0.3 eV": 0.32, "0 to 1.5 eV": 0.34}, "shares_at_the_fermi_level_percent": {"In 5p": 41, "Pd 4d": 22, "Y 4d": 19, "In 5s": 13, "the rest": 5}, "states_at_the_fermi_level_per_eV_per_atom_of_its_element": {"Y 4d": 0.79, "Pd 4d": 0.22, "In 5s": 0.064, "In 5p": 0.21}}, "structure": {"cell": {"a": 9.502, "c": 5.839}, "sites": [["Y", "2a", 0, 0, 0], ["Pd", "8f", 0.25, 0.25, 0.25], ["In", "8i", 0.3368, 0, 0], ["In", "8j", 0.2799, 0.5, 0]], "relaxed_in": "r²SCAN", "starting_structure": "a guess, made by putting other elements into a known structure and scaling its cell"}, "ground_state": {"method": "r²SCAN", "program": "our DFT code", "energy_above_hull_meV_per_atom": 80, "magnetic_order": "none"}, "notes_on_the_results": {"notes": ["Within 1.5 eV of the Fermi level the density of states, per eV and atom and averaged over about 0.1 eV, is highest (0.53) at −0.85 eV. Within 1.5 eV of the Fermi level it is lowest (0.29) at +0.45 eV."]}, "run_times": {"this_property": ["Our DFT code, r²SCAN single point with density of states (13 atoms, 7×7×7 k-mesh, 13×13×13 k-mesh for the density of states): 21 s on 16 vCPUs (AMD EPYC)."]}}